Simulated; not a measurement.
{"formula": "YFeNi4", "space_group": "Cmmm", "property": "orbital make-up of the electronic states", "method": {"name": "r²SCAN, with Löwdin's projections of the states", "program": "our DFT code", "known_error": "In our tests on 61 crystals, our DFT code and VASP agreed within 0.05 eV on a centre and 1 point on a share nine times in ten, but another choice of orbitals often changes a share by 10 to 60% of itself, and typically moves a centre by 0.1 eV, or by 0.3 for an early metal's d and 0.7 for a metal's p."}, "notes": ["Our DFT code projects the states on free atoms' orbitals, made orthogonal by Löwdin's method, and our own script averages over energy, so counts and shares are approximate.", "A shell's centre is the mean energy of the middle 80% of its filled states, over all its element's atoms, and its marks are the means around their 10% and 90% points. Its count includes its share of the bonds, so a formally empty shell has one too.", "Energies are from the Fermi level, and states are counted down to −12 eV, or −17 for Y 4d. A shell may have gaps between its marks, so its centre is a mean and needn't be a level. Weight in a distant band can pull a mark far out, and the centre too.", "Densities of states are of both spins, and are converged to about 5%, except beside narrow peaks and in dips. Those at the Fermi level are averaged over about 0.1 eV, so beside a steep edge they take in its tail.", "The rest of the states lies in shells that aren't named, such as most elements' outer s, or in no orbital, as between the atoms. Most metals' empty p shells aren't projected on, so their neighbours' counts and shares take in part of that weight.", "The d shell of Y is wide enough to take in part of the neighbours' states, so its weight in the filled states and at the Fermi level can be too high.", "The remaining notes are on the crystal's structure and ground state.", "r²SCAN can give a metal moments that are too large, or that the real one lacks, and can choose the wrong order."], "caution": "The crystal's structure or ground state is in some doubt; see the notes after the results.", "structure": {"cell": {"a": 4.983, "b": 8.292, "c": 3.956}, "sites": [["Y", "2a", 0, 0, 0], ["Fe", "2c", 0.5, 0, 0.5], ["Ni", "4f", 0.25, 0.25, 0.5], ["Ni", "4i", 0, 0.3352, 0]], "relaxed_in": "r²SCAN", "starting_structure": "a guess, made by putting other elements into another crystal's structure, and relaxing or resizing it with learned potentials"}, "values": {"filled_shells": {"Y 4d": {"electrons_per_atom": 2.3, "centre_eV": -2.76, "lower_mark_eV": -5.1, "upper_mark_eV": -0.6}, "Fe 3d": {"electrons_per_atom": 6.6, "centre_eV": -3.37, "lower_mark_eV": -4.9, "upper_mark_eV": -1.1}, "Ni 3d": {"electrons_per_atom": 8.8, "centre_eV": -2.08, "lower_mark_eV": -3.7, "upper_mark_eV": -0.8}}, "states_at_the_fermi_level_per_eV_per_atom": 0.49, "mean_states_per_eV_per_atom_in_ranges_from_the_fermi_level": {"−1.5 to 0 eV": 1.54, "−0.3 to 0 eV": 0.52, "0 to 0.3 eV": 0.52, "0 to 1.5 eV": 0.77}, "shares_at_the_fermi_level_percent": {"Ni 3d": 49, "Fe 3d": 21, "Y 4d": 11, "the rest": 20}, "states_at_the_fermi_level_per_eV_per_atom_of_its_element": {"Y 4d": 0.32, "Fe 3d": 0.6, "Ni 3d": 0.36}}, "ground_state": {"method": "r²SCAN", "program": "our DFT code", "energy_above_hull_meV_per_atom": 0, "magnetic_order": "ferromagnetic"}, "notes_on_the_results": {"notes": ["Within 1.5 eV of the Fermi level the density of states, per eV and atom and averaged over about 0.1 eV, is highest (2.28) at −1.30 eV. Within 1.5 eV of the Fermi level it is lowest (0.48) at −0.05 eV.", "The remaining notes are on the crystal's structure and ground state.", "Learned potentials relaxed some other structures of this formula and put them higher, and DFT didn't calculate them, so one may still be lower."]}, "run_times": {"this_property": ["Our DFT code, r²SCAN single point with density of states (6 atoms, 576 k-points, 3,825-point k-mesh for the density of states, spin-polarised): 39 s on 16 vCPUs (AMD EPYC)."]}}